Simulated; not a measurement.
{"material": "Cmc2₁ ZrGeTe₄(010) on R-3 CaSnO₃(10-14)", "family": "junctions of semiconductors and insulators", "design": {"substrate": "CaSnO3 R-3", "film": "ZrGeTe4", "fit": 1}, "method": "One abrupt interface between two stoichiometric slabs in vacuum, at 0 K, with the film strained to the substrate. Indices are on the axes of each space group's standard setting. Each crystal was relaxed beforehand in r²SCAN+rVV10 in VASP. The learned potential PET-MAD ranked its faces and endings, and with D3 chose the arrangement, and but for magnetic metals and some other magnets set the film's thinning and inner displacements and each slab's far face, which DFT holds as they are. r²SCAN+rVV10 in our DFT code (PAW, 480 eV, dipole correction) relaxed up to 6 Å on each side of the interface, and the same atoms of each slab alone, for up to three pairs of endings. The values are those of the pair with the highest work of separation less the cost of its two cuts, which is the potential's less what the bare slabs gain in DFT. Band edges are those of the unstrained bulk crystals in HSE06, plus any spin–orbit shift from r²SCAN in VASP, lined up by the atoms' potentials in each slab's middle, and followed to the interface along any field there.", "check_against_measurements": {"summary": "The valence offsets were compared with published measurements on 103 pairs, whatever face was measured, and the conduction offsets on 40, many of them derived from measured gaps. They were 0.91 and 0.93 eV off (root mean square). Half of the valence offsets were within 0.38 eV, but 19 missed by over 1 eV, and the worst by 3.9 eV. Sorted afterwards, those with a face that is said to be made neutral by a partly filled plane, or with a warning of a field, did no better than predicting no change, and those with a gap of over 6 eV were about 1.2 eV off. The work and the dipole are unchecked. About a fifth of the library was added after this comparison: most of its magnets, ordered alloys and semimetals, every crystal of over 24 atoms, and those with Pr, Nd or a noble gas.", "properties": {"valence offset": {"bar": "missed, with a mean error in a change of 0.92 eV, against a bar of 0.35 and 1.76 for predicting no change", "least_change_taken_as_resolved": "0.95 eV"}, "conduction offset": {"bar": "missed, with a mean error in a change of 0.70 eV, against a bar of 0.35 and 1.42 for predicting no change", "least_change_taken_as_resolved": "0.95 eV"}}}, "known_limit": "Our DFT code often warns that a k-mesh, which is shifted off Γ, lacks the crystal's symmetry. For 107 bulk crystals with that warning, the HSE06 gaps were within 0.1 eV of VASP's. Its effect on the slabs is untested.", "warnings": ["Spin–orbit coupling may close or invert ZrGeTe₄'s gap, which these edges don't allow for, so they may be out by a few tenths of an eV.", "Nothing tests how far the two crystals would react in time, or whether this interface could be grown. Other faces, endings or oxygen contents can give very different values."], "substrate": {"formula": "CaSnO3", "space_group": "R-3", "lattice_lengths_A": [5.504, 5.504, 15.254], "face": "(10-14)", "cells_in_the_ending": 1, "outer_planes_before_relaxing": "O, SnO₂ at 0.8 Å, Ca at 1.1 Å, CaSn at 1.5 Å", "on_the_relaxed_bare_face": "each element's outermost atom lies at a depth of 0.0 Å for O, 1.0 Å for Sn and 1.1 Å for Ca", "hse06_gap_eV": 4.8, "r2scan_rvv10_gap_without_spin_orbit_coupling_eV": 3.74, "spin_orbit_coupling_included": true, "bare_ionisation_energy_eV": 7.89, "bare_electron_affinity_eV": 3.09}, "film": {"formula": "ZrGeTe4", "space_group": "Cmc2_1", "lattice_lengths_A": [3.995, 16.255, 11.091], "face": "(010)", "cells_in_the_ending": 1, "outer_planes_before_relaxing": "Te, Te at 1.3 Å, Te at 1.7 Å, Zr at 2.2 Å", "on_the_relaxed_bare_face": "each element's outermost atom lies at a depth of 0.0 Å for Te, 2.1 Å for Zr and 3.3 Å for Ge", "note": "The lattice lengths are the unstrained crystal's, and the bare levels the strained film's.", "hse06_gap_eV": 0.64, "r2scan_rvv10_gap_without_spin_orbit_coupling_eV": 0.45, "spin_orbit_coupling_included": true, "bare_ionisation_energy_eV": 4.78, "bare_electron_affinity_eV": 4.15}, "fit": "2 cells of ZrGeTe₄(010) on 2 of CaSnO₃(10-14), with [100] along [20-2-1], in 89.6 Å² and 212 atoms; the film is strained by +1.9% and −0.8% in the plane and −0.3% along its normal", "values": {"valence_offset_eV": 3.04, "conduction_offset_eV": -1.12, "work_of_separation_J_per_m2": 0.35, "shortest_distance_across_A": 2.44, "interface_dipole_eV": -0.06, "alignment": "straddling (type I), with the lower conduction edge in ZrGeTe₄ and the higher valence edge in ZrGeTe₄"}, "standard_errors": {}, "definitions": {"valence_offset_eV": "The film's valence edge less the substrate's.", "conduction_offset_eV": "The film's conduction edge less the substrate's.", "work_of_separation_J_per_m2": "The energy to part the interface into two relaxed slabs, with the film still strained.", "shortest_distance_across_A": "The shortest distance between an atom of the substrate and one of the film.", "interface_dipole_eV": "How far joining raises the film's levels against the substrate's, from where a common vacuum level puts them."}, "search": ["the learned potential PET-MAD, with D3's dispersion, relaxed 32 placings, and has a work of separation of 0.36 J/m² for this one", "CaSnO₃ ends, before relaxing and in one cell of its face, in O, SnO₂ at 0.8 Å, Ca at 1.1 Å, CaSn at 1.5 Å", "ZrGeTe₄ ends, before relaxing and in one cell of its face, in Te, Te at 1.3 Å, Te at 1.7 Å, Zr at 2.2 Å"], "other_endings": [], "bonding": "shortest distance across 2.44 Å (Te–O, the film's atom first); contacts within 1.17 times their covalent radii and 0.7 Å of both atoms' shortest: Te–Ca 2.2 per nm² at 3.42–3.48 Å", "structure": {"cell_A": [[0.0, 8.139, 0.0], [-11.007, 0.0, 0.0], [0.0, 0.0, 60.48]], "symbols": "O O O Sn Ca Ca Sn O O O O O O Sn Ca Ca Sn O O O O O O Sn Ca Ca Sn O O O O O O Sn Ca Ca Sn O O O O O O Sn Ca Ca Sn O O O O O O Sn Ca Ca Sn O O O O O O Sn Ca Ca Sn O O O O O O Sn Ca Ca Sn O O O O O O Sn Ca Ca Sn O O O O O O Sn Ca Ca Sn O O O O O O Sn Ca Ca Sn O O O O O O Sn Ca Ca Sn O O O O O O Sn Ca Ca Sn O O O O O O Sn Ca Ca Sn O O O Te Te Te Zr Te Ge Ge Te Zr Te Te Te Te Te Te Zr Te Ge Ge Te Zr Te Te Te Te Te Te Zr Te Ge Ge Te Zr Te Te Te Te Te Te Zr Te Ge Ge Te Zr Te Te Te Te Te Te Zr Te Ge Ge Te Zr Te Te Te Te Te Te Zr Te Ge Ge Te Zr Te Te Te", "substrate_atoms": 140, "positions_from_the_learned_potential_A": [[-1.67, 0.21, 7.61], [-0.44, 5.6, 8.23], [-4.59, 1.28, 8.32], [-5.58, 7.57, 8.57], [-5.52, 3.33, 8.69], [-2.59, 5.33, 8.99], [-2.77, 0.9, 9.13], [-3.75, 7.17, 9.46], [-2.14, 2.91, 9.33], [-1.17, 8.09, 10.22], [-4.38, 4.16, 10.46], [-3.41, 1.3, 11.13], [-1.8, 5.09, 11.18], [-2.76, 3.21, 11.4], [-2.77, 7.13, 11.66], [-5.49, 0.78, 11.93], [-11.0, 4.69, 12.11], [-0.96, 2.82, 12.32], [-4.84, 6.6, 12.42], [-3.88, 3.71, 13.07], [-1.63, 7.91, 13.45], [-0.67, 5.01, 14.11], [-4.54, 0.67, 14.17], [-5.5, 6.93, 14.4], [-5.5, 2.7, 14.59], [-2.75, 4.5, 14.9], [-2.75, 0.27, 15.09], [-3.71, 6.53, 15.32], [-2.09, 2.19, 15.38], [-1.12, 7.43, 16.04], [-4.38, 3.49, 16.43], [-3.42, 0.59, 17.08], [-1.79, 4.39, 17.15], [-2.75, 2.51, 17.38], [-2.75, 6.43, 17.57], [-5.5, 0.08, 17.88], [-0.0, 3.99, 18.07], [-0.96, 2.11, 18.3], [-4.84, 5.91, 18.36], [-3.88, 3.01, 19.02], [-1.63, 7.21, 19.4], [-0.67, 4.31, 20.06], [-4.54, 8.11, 20.12], [-5.5, 6.23, 20.35], [-5.5, 2.01, 20.55], [-2.75, 3.8, 20.85], [-2.75, 7.71, 21.05], [-3.71, 5.83, 21.28], [-2.09, 1.5, 21.34], [-1.12, 6.73, 22.0], [-4.38, 2.8, 22.38], [-3.41, 8.05, 23.03], [-1.78, 3.7, 23.14], [-2.75, 1.83, 23.35], [-2.77, 5.72, 23.53], [-5.5, 7.55, 23.75], [-10.99, 3.3, 24.06], [-0.95, 1.42, 24.27], [-4.89, 5.22, 24.22], [-3.88, 2.37, 25.0], [-1.56, 6.56, 25.23], [-0.57, 3.58, 26.14], [-4.52, 7.45, 25.94], [-5.48, 5.59, 26.2], [-5.56, 1.24, 26.47], [-2.7, 3.15, 26.84], [-2.7, 7.05, 26.87], [-3.67, 5.17, 26.96], [-2.3, 0.86, 27.17], [-1.14, 6.19, 27.85], [-7.18, 0.21, 7.61], [-5.94, 5.6, 8.23], [-10.1, 1.28, 8.32], [-0.08, 7.57, 8.57], [-0.02, 3.33, 8.69], [-8.09, 5.33, 8.99], [-8.28, 0.9, 9.13], [-9.25, 7.17, 9.46], [-7.64, 2.91, 9.33], [-6.68, 8.09, 10.22], [-9.88, 4.16, 10.46], [-8.92, 1.3, 11.13], [-7.3, 5.09, 11.18], [-8.26, 3.21, 11.4], [-8.27, 7.13, 11.66], [-11.0, 0.78, 11.93], [-5.5, 4.69, 12.11], [-6.46, 2.82, 12.32], [-10.35, 6.6, 12.42], [-9.38, 3.71, 13.07], [-7.13, 7.91, 13.45], [-6.17, 5.01, 14.11], [-10.05, 0.67, 14.17], [-11.01, 6.93, 14.4], [-11.01, 2.7, 14.59], [-8.26, 4.5, 14.9], [-8.26, 0.27, 15.09], [-9.22, 6.53, 15.32], [-7.59, 2.19, 15.38], [-6.63, 7.43, 16.04], [-9.88, 3.49, 16.43], [-8.92, 0.59, 17.08], [-7.29, 4.39, 17.15], [-8.26, 2.51, 17.38], [-8.26, 6.43, 17.57], [-11.01, 0.08, 17.88], [-5.5, 3.99, 18.07], [-6.47, 2.11, 18.3], [-10.34, 5.91, 18.36], [-9.38, 3.01, 19.02], [-7.13, 7.21, 19.4], [-6.17, 4.31, 20.06], [-10.05, 8.11, 20.12], [-11.01, 6.23, 20.35], [-11.01, 2.01, 20.55], [-8.26, 3.8, 20.85], [-8.26, 7.71, 21.05], [-9.22, 5.83, 21.28], [-7.59, 1.5, 21.34], [-6.63, 6.73, 22.0], [-9.88, 2.8, 22.38], [-8.91, 8.03, 23.04], [-7.3, 3.68, 23.1], [-8.26, 1.81, 23.34], [-8.25, 5.71, 23.5], [-10.99, 7.5, 23.79], [-5.51, 3.29, 24.02], [-6.45, 1.42, 24.26], [-10.32, 5.2, 24.35], [-9.37, 2.33, 25.0], [-7.1, 6.55, 25.24], [-6.2, 3.63, 26.05], [-10.02, 7.49, 26.04], [-10.98, 5.6, 26.34], [-0.2, 1.19, 26.46], [-8.26, 3.15, 26.79], [-8.18, 7.1, 26.87], [-9.13, 5.26, 27.17], [-7.72, 0.88, 27.22], [-6.54, 6.27, 27.85], [-10.36, 4.99, 52.87], [-7.92, 4.98, 51.64], [-2.01, 2.95, 51.29], [-9.97, 2.95, 50.77], [-5.31, 2.96, 49.64], [-2.37, 4.98, 49.55], [-7.87, 2.95, 48.85], [-10.81, 4.99, 48.75], [-4.48, 4.99, 47.63], [-7.49, 4.98, 47.13], [-2.42, 2.94, 46.8], [-4.82, 2.97, 45.46], [-10.32, 2.96, 44.87], [-7.92, 2.95, 43.53], [-1.98, 0.9, 43.2], [-9.98, 4.99, 42.7], [-5.3, 0.92, 41.55], [-2.36, 2.92, 41.46], [-7.87, 0.9, 40.77], [-10.81, 2.95, 40.68], [-4.48, 2.96, 39.53], [-7.49, 2.95, 39.03], [-2.42, 4.97, 38.69], [-4.82, 5.0, 37.36], [-10.32, 4.99, 36.77], [-7.92, 4.99, 35.43], [-1.98, 2.94, 35.1], [-9.98, 2.95, 34.63], [-5.29, 2.95, 33.48], [-2.35, 4.98, 33.36], [-7.86, 2.95, 32.68], [-10.8, 4.96, 32.59], [-4.45, 5.01, 31.46], [-7.51, 4.98, 30.93], [-2.43, 2.95, 30.47], [-4.96, 2.9, 29.41], [-10.36, 0.92, 52.87], [-7.92, 0.91, 51.64], [-2.01, 7.02, 51.29], [-9.97, 7.02, 50.77], [-5.31, 7.03, 49.64], [-2.37, 0.91, 49.55], [-7.87, 7.02, 48.85], [-10.81, 0.92, 48.75], [-4.48, 0.92, 47.63], [-7.49, 0.91, 47.13], [-2.42, 7.01, 46.8], [-4.82, 7.04, 45.46], [-10.32, 7.03, 44.87], [-7.92, 7.02, 43.53], [-1.98, 4.97, 43.2], [-9.98, 0.92, 42.7], [-5.3, 4.99, 41.55], [-2.36, 6.99, 41.46], [-7.87, 4.97, 40.77], [-10.81, 7.02, 40.68], [-4.48, 7.03, 39.53], [-7.49, 7.02, 39.03], [-2.42, 0.9, 38.69], [-4.82, 0.93, 37.36], [-10.32, 0.93, 36.77], [-7.92, 0.92, 35.43], [-1.98, 7.01, 35.1], [-9.99, 7.02, 34.63], [-5.34, 7.0, 33.5], [-2.36, 0.9, 33.37], [-7.89, 7.0, 32.69], [-10.81, 0.93, 32.6], [-4.49, 0.88, 31.5], [-7.53, 0.89, 30.95], [-2.4, 7.07, 30.78], [-4.79, 6.96, 29.34]], "relaxed_positions_A": [[-1.67, 0.21, 7.61], [-0.44, 5.6, 8.23], [-4.59, 1.28, 8.32], [-5.58, 7.57, 8.57], [-5.52, 3.33, 8.69], [-2.59, 5.33, 8.99], [-2.77, 0.9, 9.13], [-3.75, 7.17, 9.46], [-2.14, 2.91, 9.33], [-1.17, 8.09, 10.22], [-4.38, 4.16, 10.46], [-3.41, 1.3, 11.13], [-1.8, 5.09, 11.18], [-2.76, 3.21, 11.4], [-2.77, 7.13, 11.66], [-5.49, 0.78, 11.93], [-11.0, 4.69, 12.11], [-0.96, 2.82, 12.32], [-4.84, 6.6, 12.42], [-3.88, 3.71, 13.07], [-1.63, 7.91, 13.45], [-0.67, 5.01, 14.11], [-4.54, 0.67, 14.17], [-5.5, 6.93, 14.4], [-5.5, 2.7, 14.59], [-2.75, 4.5, 14.9], [-2.75, 0.27, 15.09], [-3.71, 6.53, 15.32], [-2.09, 2.19, 15.38], [-1.12, 7.43, 16.04], [-4.38, 3.49, 16.43], [-3.42, 0.59, 17.08], [-1.79, 4.39, 17.15], [-2.75, 2.51, 17.38], [-2.75, 6.43, 17.57], [-5.5, 0.08, 17.88], [0.0, 3.99, 18.07], [-0.96, 2.11, 18.3], [-4.84, 5.91, 18.36], [-3.88, 3.01, 19.02], [-1.63, 7.21, 19.4], [-0.67, 4.31, 20.06], [-4.54, 8.11, 20.12], [-5.5, 6.23, 20.35], [-5.5, 2.01, 20.55], [-2.75, 3.8, 20.85], [-2.75, 7.71, 21.05], [-3.71, 5.83, 21.28], [-2.09, 1.5, 21.34], [-1.12, 6.73, 22.0], [-4.38, 2.8, 22.38], [-3.41, 8.05, 23.03], [-1.78, 3.69, 23.14], [-2.75, 1.82, 23.34], [-2.77, 5.72, 23.53], [-5.49, 7.54, 23.75], [-10.99, 3.3, 24.06], [-0.94, 1.42, 24.25], [-4.89, 5.22, 24.22], [-3.88, 2.37, 24.99], [-1.55, 6.56, 25.23], [-0.57, 3.58, 26.13], [-4.51, 7.45, 25.93], [-5.47, 5.59, 26.21], [-5.57, 1.23, 26.45], [-2.7, 3.13, 26.82], [-2.69, 7.05, 26.86], [-3.65, 5.16, 26.94], [-2.27, 0.85, 27.16], [-1.13, 6.19, 27.84], [-7.18, 0.21, 7.61], [-5.94, 5.6, 8.23], [-10.1, 1.28, 8.32], [-0.08, 7.57, 8.57], [-0.02, 3.33, 8.69], [-8.09, 5.33, 8.99], [-8.28, 0.9, 9.13], [-9.25, 7.17, 9.46], [-7.64, 2.91, 9.33], [-6.68, 8.09, 10.22], [-9.88, 4.16, 10.46], [-8.92, 1.3, 11.13], [-7.3, 5.09, 11.18], [-8.26, 3.21, 11.4], [-8.27, 7.13, 11.66], [-11.0, 0.78, 11.93], [-5.5, 4.69, 12.11], [-6.46, 2.82, 12.32], [-10.35, 6.6, 12.42], [-9.38, 3.71, 13.07], [-7.13, 7.91, 13.45], [-6.17, 5.01, 14.11], [-10.05, 0.67, 14.17], [-11.01, 6.93, 14.4], [-11.01, 2.7, 14.59], [-8.26, 4.5, 14.9], [-8.26, 0.27, 15.09], [-9.22, 6.53, 15.32], [-7.59, 2.19, 15.38], [-6.63, 7.43, 16.04], [-9.88, 3.49, 16.43], [-8.92, 0.59, 17.08], [-7.29, 4.39, 17.15], [-8.26, 2.51, 17.38], [-8.26, 6.43, 17.57], [-11.01, 0.08, 17.88], [-5.5, 3.99, 18.07], [-6.47, 2.11, 18.3], [-10.34, 5.91, 18.36], [-9.38, 3.01, 19.02], [-7.13, 7.21, 19.4], [-6.17, 4.31, 20.06], [-10.05, 8.11, 20.12], [-11.01, 6.23, 20.35], [-11.01, 2.01, 20.55], [-8.26, 3.8, 20.85], [-8.26, 7.71, 21.05], [-9.22, 5.83, 21.28], [-7.59, 1.5, 21.34], [-6.63, 6.73, 22.0], [-9.88, 2.8, 22.38], [-8.91, 8.04, 23.03], [-7.3, 3.68, 23.1], [-8.26, 1.82, 23.33], [-8.25, 5.71, 23.5], [-10.99, 7.51, 23.78], [-5.51, 3.29, 24.02], [-6.45, 1.42, 24.26], [-10.32, 5.2, 24.33], [-9.36, 2.33, 24.99], [-7.09, 6.55, 25.24], [-6.19, 3.63, 26.04], [-10.0, 7.47, 26.02], [-10.97, 5.59, 26.33], [-0.17, 1.18, 26.44], [-8.25, 3.15, 26.79], [-8.18, 7.09, 26.87], [-9.13, 5.24, 27.15], [-7.72, 0.87, 27.22], [-6.55, 6.24, 27.84], [-10.38, 5.02, 52.97], [-7.94, 5.01, 51.73], [-2.03, 2.98, 51.38], [-9.99, 2.98, 50.86], [-5.33, 2.99, 49.74], [-2.39, 5.01, 49.64], [-7.89, 2.98, 48.95], [-10.84, 5.02, 48.84], [-4.5, 5.02, 47.72], [-7.51, 5.01, 47.23], [-2.44, 2.97, 46.89], [-4.84, 3.0, 45.56], [-10.34, 2.99, 44.96], [-7.94, 2.98, 43.63], [-2.0, 0.93, 43.29], [-10.0, 5.02, 42.79], [-5.32, 0.95, 41.65], [-2.39, 2.95, 41.56], [-7.89, 0.93, 40.86], [-10.83, 2.98, 40.77], [-4.5, 2.99, 39.62], [-7.51, 2.98, 39.12], [-2.44, 5.0, 38.79], [-4.84, 5.04, 37.45], [-10.34, 5.03, 36.86], [-7.94, 5.02, 35.52], [-2.0, 2.97, 35.19], [-9.99, 2.98, 34.7], [-5.33, 2.98, 33.52], [-2.39, 5.01, 33.46], [-7.9, 2.98, 32.73], [-10.84, 5.0, 32.67], [-4.48, 5.03, 31.52], [-7.53, 5.0, 30.96], [-2.44, 2.99, 30.6], [-4.92, 2.92, 29.42], [-10.38, 0.95, 52.97], [-7.94, 0.94, 51.73], [-2.03, 7.05, 51.38], [-9.99, 7.05, 50.86], [-5.33, 7.06, 49.74], [-2.39, 0.95, 49.64], [-7.89, 7.05, 48.95], [-10.84, 0.95, 48.84], [-4.5, 0.95, 47.72], [-7.51, 0.94, 47.23], [-2.44, 7.04, 46.89], [-4.84, 7.07, 45.56], [-10.34, 7.06, 44.96], [-7.94, 7.05, 43.63], [-2.0, 5.0, 43.29], [-10.0, 0.95, 42.79], [-5.32, 5.02, 41.65], [-2.39, 7.02, 41.56], [-7.89, 5.0, 40.86], [-10.83, 7.05, 40.77], [-4.5, 7.06, 39.62], [-7.51, 7.05, 39.12], [-2.44, 0.93, 38.79], [-4.84, 0.97, 37.45], [-10.34, 0.96, 36.86], [-7.94, 0.95, 35.52], [-2.0, 7.04, 35.19], [-10.0, 7.05, 34.68], [-5.36, 7.03, 33.54], [-2.39, 0.93, 33.46], [-7.92, 7.03, 32.72], [-10.84, 0.96, 32.68], [-4.48, 0.92, 31.56], [-7.54, 0.93, 30.98], [-2.41, 7.1, 30.83], [-4.79, 6.99, 29.36]], "largest_force_eV_per_A": 0.028}, "run_times": ["structure search with the learned potential PET-MAD and D3 (212 atoms): 685 s on 16 vCPUs (AMD EPYC).", "r²SCAN+rVV10 potentials and edges of a bulk crystal in our DFT code, 2 runs (10 to 12 atoms): 6 to 12 s each on 16 vCPUs (AMD EPYC).", "HSE06 band edges of a bulk crystal in our DFT code, 2 runs (10 to 12 atoms): 25 to 29 s each on 16 vCPUs (AMD EPYC, Intel Xeon).", "r²SCAN+rVV10 relaxation of a slab in our DFT code, 3 runs (72 to 212 atoms): 69 to 642 s each on 16 vCPUs (Intel Xeon).", "r²SCAN+rVV10 single point of a slab in our DFT code, 3 runs (72 to 212 atoms): 105 to 620 s each on 16 vCPUs (Intel Xeon)."]}